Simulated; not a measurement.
{"material": "I4/mcm TlInTe₂(211) on F-43m AlSb(110)", "family": "junctions of semiconductors and insulators", "design": {"substrate": "AlSb", "film": "TlInTe2", "fit": 1}, "method": "One abrupt interface between two stoichiometric slabs in vacuum, at 0 K, with the film strained to the substrate. Indices are on the axes of each space group's standard setting. Each crystal was relaxed beforehand in r²SCAN+rVV10 in VASP. The learned potential PET-MAD ranked its faces and endings, and with D3 chose the arrangement, and but for magnetic metals and some other magnets set the film's thinning and inner displacements and each slab's far face, which DFT holds as they are. r²SCAN+rVV10 in our DFT code (PAW, 480 eV, dipole correction) relaxed up to 6 Å on each side of the interface, and the same atoms of each slab alone, for up to three pairs of endings. The values are those of the pair with the highest work of separation less the cost of its two cuts, which is the potential's less what the bare slabs gain in DFT. Band edges are those of the unstrained bulk crystals in HSE06, plus any spin–orbit shift from r²SCAN in VASP, lined up by the atoms' potentials in each slab's middle, and followed to the interface along any field there.", "check_against_measurements": {"summary": "The valence offsets were compared with published measurements on 103 pairs, whatever face was measured, and the conduction offsets on 40, many of them derived from measured gaps. They were 0.91 and 0.93 eV off (root mean square). Half of the valence offsets were within 0.38 eV, but 19 missed by over 1 eV, and the worst by 3.9 eV. Sorted afterwards, those with a face that is said to be made neutral by a partly filled plane, or with a warning of a field, did no better than predicting no change, and those with a gap of over 6 eV were about 1.2 eV off. The work and the dipole are unchecked. About a fifth of the library was added after this comparison: most of its magnets, ordered alloys and semimetals, every crystal of over 24 atoms, and those with Pr, Nd or a noble gas.", "properties": {"valence offset": {"bar": "missed, with a mean error in a change of 0.92 eV, against a bar of 0.35 and 1.76 for predicting no change", "least_change_taken_as_resolved": "0.95 eV"}, "conduction offset": {"bar": "missed, with a mean error in a change of 0.70 eV, against a bar of 0.35 and 1.42 for predicting no change", "least_change_taken_as_resolved": "0.95 eV"}}}, "known_limit": "Our DFT code often warns that a k-mesh, which is shifted off Γ, lacks the crystal's symmetry. For 107 bulk crystals with that warning, the HSE06 gaps were within 0.1 eV of VASP's. Its effect on the slabs is untested.", "warnings": ["Spin–orbit coupling may close or invert TlInTe₂'s gap, which these edges don't allow for, so they may be out by a few tenths of an eV.", "Nothing tests how far the two crystals would react in time, or whether this interface could be grown. Other faces, endings or oxygen contents can give very different values."], "caution": "Some of these results are doubtful; see the notes after them.", "substrate": {"formula": "AlSb", "space_group": "F-43m", "lattice_lengths_A": [6.165, 6.165, 6.165], "face": "(110)", "cells_in_the_ending": 1, "outer_planes_before_relaxing": "AlSb, AlSb at 2.2 Å", "on_the_relaxed_bare_face": "each element's outermost atom lies at a depth of 0.0 Å for Sb and 0.8 Å for Al", "hse06_gap_eV": 1.55, "r2scan_rvv10_gap_without_spin_orbit_coupling_eV": 1.45, "spin_orbit_coupling_included": true, "bare_ionisation_energy_eV": 5.07, "bare_electron_affinity_eV": 3.51}, "film": {"formula": "TlInTe2", "space_group": "I4/mcm", "lattice_lengths_A": [8.534, 8.534, 7.23], "face": "(211)", "cells_in_the_ending": 1, "outer_planes_before_relaxing": "TlInTe, Te₂ at 0.8 Å, TlInTe at 1.6 Å", "on_the_relaxed_bare_face": "each element's outermost atom lies at a depth of 0.0 Å for Tl, 0.0 Å for Te and 0.6 Å for In", "note": "The lattice lengths are the unstrained crystal's, and the bare levels the strained film's.", "hse06_gap_eV": 0.91, "r2scan_rvv10_gap_without_spin_orbit_coupling_eV": 0.71, "spin_orbit_coupling_included": true, "bare_ionisation_energy_eV": 5.02, "bare_electron_affinity_eV": 4.11}, "fit": "2 cells of TlInTe₂(211) on 6 of AlSb(110), with [11-3] along [001], in 161.3 Å² and 244 atoms; the film is strained by +4.1% and −0.7% in the plane and −0.8% along its normal", "values": {"valence_offset_eV": -0.07, "conduction_offset_eV": -0.71, "work_of_separation_J_per_m2": 0.43, "shortest_distance_across_A": 2.67, "interface_dipole_eV": -0.12, "alignment": "between types I and II, as the two valence edges are nearly level"}, "standard_errors": {}, "definitions": {"valence_offset_eV": "The film's valence edge less the substrate's.", "conduction_offset_eV": "The film's conduction edge less the substrate's.", "work_of_separation_J_per_m2": "The energy to part the interface into two relaxed slabs, with the film still strained.", "shortest_distance_across_A": "The shortest distance between an atom of the substrate and one of the film.", "interface_dipole_eV": "How far joining raises the film's levels against the substrate's, from where a common vacuum level puts them."}, "search": ["the learned potential PET-MAD, with D3's dispersion, relaxed 32 placings, and has a work of separation of 0.44 J/m² for this one", "AlSb ends, before relaxing and in one cell of its face, in AlSb, AlSb at 2.2 Å", "TlInTe₂ ends, before relaxing and in one cell of its face, in TlInTe, Te₂ at 0.8 Å, TlInTe at 1.6 Å"], "other_endings": [], "bonding": "shortest distance across 2.67 Å (Te–Al, the film's atom first); contacts within 1.17 times their covalent radii and 0.7 Å of both atoms' shortest: Te–Al 1.9 per nm² at 2.67–2.75 Å, In–Sb 1.2 per nm² at 2.83–2.88 Å, Tl–Al 0.6 per nm² at 3.01 Å, Tl–Sb 0.6 per nm² at 3.18 Å", "structure": {"cell_A": [[0.0, 12.33, 0.0], [-13.078, -6.165, 0.0], [0.0, 0.0, 60.48]], "symbols": "Al Sb Al Sb Al Sb Al Sb Al Sb Al Sb Al Sb Al Sb Al Sb Al Sb Al Sb Al Sb Al Sb Al Sb Al Sb Al Sb Al Sb Al Sb Al Sb Al Sb Al Sb Al Sb Al Sb Al Sb Al Sb Al Sb Al Sb Al Sb Al Sb Al Sb Al Sb Al Sb Al Sb Al Sb Al Sb Al Sb Al Sb Al Sb Al Sb Al Sb Al Sb Al Sb Al Sb Al Sb Al Sb Al Sb Al Sb Al Sb Al Sb Al Sb Al Sb Al Sb Al Sb Al Sb Al Sb Al Sb Al Sb Al Sb Al Sb Al Sb Al Sb Al Sb Al Sb Al Sb Al Sb Al Sb Tl In Te Te Te Te Tl In Tl In Te Te Te Te Tl In Tl In Te Te Te Te Tl In Tl In Te Te Te Te Tl In Tl In Te Te Te Te Tl In Tl In Te Te Te Te Tl In Tl In Te Te Te Te Tl In Tl In Te Te Te Te Tl In Tl In Te Te Te Te Tl In Tl In Te Te Te Te Tl In Tl In Te Te Te Te Tl In Tl In Te Te Te Te Tl In Tl In Te Te Te Te Tl In Tl In Te Te Te Te Tl In", "substrate_atoms": 132, "positions_from_the_learned_potential_A": [[-8.73, 0.49, 7.81], [-6.54, 1.73, 7.0], [-6.54, 3.06, 9.32], [-8.72, 4.61, 9.46], [-8.72, 0.02, 11.62], [-6.54, 1.57, 11.58], [-6.54, 3.08, 13.78], [-8.72, 4.62, 13.78], [-8.72, 0.0, 15.96], [-6.54, 1.54, 15.96], [-6.54, 3.08, 18.14], [-8.72, 4.62, 18.14], [-8.72, 0.0, 20.32], [-6.54, 1.54, 20.32], [-6.54, 3.08, 22.5], [-8.72, 4.62, 22.5], [-8.7, -0.03, 24.71], [-6.54, 1.55, 24.68], [-6.55, 3.11, 26.85], [-8.73, 4.63, 26.75], [-8.81, 0.12, 29.08], [-6.51, 1.47, 28.92], [-8.73, 6.65, 7.81], [-6.54, 7.9, 7.0], [-6.54, 9.22, 9.32], [-8.72, -1.56, 9.46], [-8.72, 6.19, 11.62], [-6.54, 7.74, 11.58], [-6.54, 9.25, 13.78], [-8.72, -1.54, 13.78], [-8.72, 6.17, 15.96], [-6.54, 7.71, 15.96], [-6.54, 9.25, 18.14], [-8.72, -1.54, 18.14], [-8.72, 6.17, 20.32], [-6.54, 7.71, 20.32], [-6.54, -3.08, 22.5], [-8.72, -1.54, 22.5], [-8.71, 6.22, 24.62], [-6.53, 7.72, 24.7], [-6.59, 9.16, 26.96], [-8.71, -1.53, 26.94], [-8.64, 6.35, 28.75], [-6.6, 7.89, 29.34], [-4.37, 0.49, 7.81], [-2.18, 1.73, 7.0], [-2.18, 3.06, 9.32], [-4.36, 4.61, 9.46], [-4.36, 0.02, 11.62], [-2.18, 1.57, 11.58], [-2.18, 3.08, 13.78], [-4.36, 4.62, 13.78], [-4.36, 0.0, 15.96], [-2.18, 1.54, 15.96], [-2.18, 3.08, 18.14], [-4.36, 4.62, 18.14], [-4.36, 0.0, 20.32], [-2.18, 1.54, 20.32], [-2.18, 3.08, 22.5], [-4.36, 4.62, 22.5], [-4.36, 0.0, 24.69], [-2.19, 1.59, 24.72], [-2.13, 3.02, 27.01], [-4.33, 4.58, 26.86], [-4.33, -0.1, 28.95], [-2.2, 1.54, 29.22], [-4.37, 6.65, 7.81], [-2.18, 7.9, 7.0], [-2.18, 9.22, 9.32], [-4.36, -1.56, 9.46], [-4.36, 6.19, 11.62], [-2.18, 7.74, 11.58], [-2.18, 9.25, 13.78], [-4.36, -1.54, 13.78], [-4.36, 6.17, 15.96], [-2.18, 7.71, 15.96], [-2.18, 9.25, 18.14], [-4.36, -1.54, 18.14], [-4.36, 6.17, 20.32], [-2.18, 7.71, 20.32], [-2.18, 9.25, 22.5], [-4.36, -1.54, 22.5], [-4.37, 6.15, 24.68], [-2.18, 7.67, 24.64], [-2.21, 9.22, 26.79], [-4.39, -1.63, 26.8], [-4.45, 6.6, 28.54], [-2.22, 7.87, 29.04], [-0.01, 0.49, 7.81], [-10.9, -4.43, 7.0], [-10.9, -3.11, 9.32], [-13.08, -1.56, 9.46], [-0.0, 0.02, 11.62], [-10.9, -4.59, 11.58], [-10.9, -3.08, 13.78], [-13.08, -1.54, 13.78], [0.0, 0.0, 15.96], [-10.9, -4.62, 15.96], [-10.9, -3.08, 18.14], [0.0, 4.62, 18.14], [-13.08, -6.17, 20.32], [-10.9, -4.62, 20.32], [-10.9, -3.08, 22.5], [-13.08, -1.54, 22.5], [-0.03, 0.04, 24.63], [-10.91, -4.6, 24.66], [-10.9, -2.99, 26.78], [-0.01, 4.68, 27.0], [-0.09, 0.34, 28.41], [-10.91, -4.56, 28.93], [-0.01, 6.65, 7.81], [-10.9, 1.73, 7.0], [-10.9, 3.06, 9.32], [-13.08, 4.61, 9.46], [-0.0, 6.19, 11.62], [-10.9, 1.57, 11.58], [-10.9, 3.08, 13.78], [-13.08, 4.62, 13.78], [0.0, 6.17, 15.96], [-10.9, 1.54, 15.96], [-10.9, 3.08, 18.14], [0.0, 10.79, 18.14], [-13.08, -0.0, 20.32], [-10.9, 1.54, 20.32], [-10.9, 3.08, 22.5], [-13.08, 4.62, 22.5], [-0.01, 6.12, 24.72], [-10.89, 1.48, 24.63], [-10.86, 3.02, 26.78], [-13.06, 4.53, 26.71], [-13.06, 0.28, 29.09], [-10.84, 1.8, 29.08], [-8.44, 6.61, 53.48], [-5.83, 1.77, 53.0], [-7.91, 0.01, 53.46], [-12.13, 5.1, 52.94], [-12.27, 1.35, 52.94], [-10.24, -3.0, 52.27], [-9.14, 3.32, 52.0], [-6.03, -1.53, 52.04], [-9.81, 0.09, 50.42], [-12.94, 4.63, 50.27], [-8.81, 6.19, 50.06], [-6.73, 1.96, 49.58], [-6.78, -2.0, 49.35], [-11.15, 3.03, 48.83], [-3.72, -0.06, 48.59], [-6.98, 4.58, 48.6], [-10.76, 6.05, 46.92], [-7.49, 1.43, 46.92], [-9.87, -0.1, 46.69], [-7.72, 8.01, 46.23], [-7.79, 4.07, 45.94], [-5.63, -0.16, 45.48], [-11.28, 2.92, 45.24], [-8.01, -1.69, 45.25], [-11.79, -0.21, 43.58], [-8.52, 7.5, 43.57], [-10.89, 5.96, 43.34], [-8.74, 1.74, 42.88], [-8.81, -2.2, 42.59], [-0.11, 8.99, 42.14], [-5.77, -0.27, 41.89], [-9.03, 4.37, 41.91], [-6.27, 8.93, 40.23], [-9.54, 1.23, 40.22], [-11.92, -0.31, 40.0], [-3.23, -1.45, 39.54], [-9.83, 3.86, 39.25], [-7.68, -0.36, 38.79], [-0.25, 8.88, 38.55], [-10.05, -1.9, 38.56], [-7.29, 2.66, 36.88], [-4.02, 10.37, 36.88], [-6.41, 8.87, 36.68], [-10.87, 1.26, 35.57], [-4.28, 0.66, 35.85], [-8.76, 5.58, 35.5], [-7.76, -0.58, 35.19], [-11.13, 4.05, 35.04], [-8.41, 8.24, 33.56], [-11.24, 0.86, 32.72], [-7.52, 2.76, 33.19], [-4.83, -1.21, 31.33], [-11.87, 3.62, 32.33], [-9.13, -0.93, 31.6], [-9.33, 4.22, 30.73], [-5.56, 1.54, 31.59], [-1.9, 9.69, 53.48], [-12.37, -1.32, 53.0], [-1.37, 3.09, 53.46], [-5.59, 8.18, 52.94], [-5.73, 4.43, 52.94], [-3.7, 0.08, 52.27], [-2.6, 6.41, 52.0], [-12.57, -4.61, 52.04], [-3.27, 3.18, 50.42], [-6.41, 7.71, 50.27], [-2.27, 9.28, 50.06], [-0.19, 5.04, 49.58], [-0.24, 1.08, 49.35], [-4.61, 6.11, 48.83], [-10.26, -3.14, 48.59], [-0.45, 7.66, 48.6], [-4.23, 9.14, 46.92], [-0.95, 4.52, 46.92], [-3.33, 2.98, 46.69], [-1.18, 11.09, 46.23], [-1.25, 7.15, 45.94], [-12.17, -3.24, 45.48], [-4.74, 6.0, 45.24], [-1.47, 1.39, 45.25], [-5.25, 2.87, 43.58], [-1.98, 10.58, 43.57], [-4.35, 9.04, 43.34], [-2.2, 4.82, 42.88], [-2.27, 0.88, 42.59], [-6.65, 5.9, 42.14], [-12.31, -3.35, 41.89], [-2.49, 7.45, 41.91], [-12.81, 5.85, 40.23], [-3.0, 4.31, 40.22], [-5.38, 2.78, 40.0], [-9.76, -4.53, 39.54], [-3.29, 6.94, 39.25], [-1.14, 2.72, 38.79], [-6.79, 5.8, 38.55], [-3.51, 1.18, 38.56], [-0.75, 5.75, 36.88], [-10.56, 7.29, 36.88], [-12.9, 5.69, 36.56], [-4.31, 4.67, 36.32], [-10.76, -2.4, 35.89], [-2.11, 8.82, 35.53], [-0.93, 2.58, 35.04], [-4.49, 7.29, 35.33], [-2.08, -0.18, 33.09], [-5.17, 4.32, 33.66], [-0.23, 5.34, 31.55], [-11.73, -4.91, 32.99], [-5.31, 6.96, 32.68], [-3.24, 3.0, 32.15], [-2.48, 8.67, 32.1], [-11.32, -2.87, 31.23]], "relaxed_positions_A": [[-8.73, 0.49, 7.81], [-6.54, 1.73, 7.0], [-6.54, 3.06, 9.32], [-8.72, 4.61, 9.46], [-8.72, 0.02, 11.62], [-6.54, 1.57, 11.58], [-6.54, 3.08, 13.78], [-8.72, 4.62, 13.78], [-8.72, 0.0, 15.96], [-6.54, 1.54, 15.96], [-6.54, 3.08, 18.14], [-8.72, 4.62, 18.14], [-8.72, 0.0, 20.32], [-6.54, 1.54, 20.32], [-6.54, 3.08, 22.5], [-8.72, 4.62, 22.5], [-8.7, -0.02, 24.71], [-6.54, 1.55, 24.69], [-6.54, 3.12, 26.86], [-8.73, 4.63, 26.77], [-8.81, 0.1, 29.08], [-6.5, 1.46, 28.93], [-8.73, 6.65, 7.81], [-6.54, 7.9, 7.0], [-6.54, 9.22, 9.32], [-8.72, -1.56, 9.46], [-8.72, 6.19, 11.62], [-6.54, 7.74, 11.58], [-6.54, 9.25, 13.78], [-8.72, -1.54, 13.78], [-8.72, 6.17, 15.96], [-6.54, 7.71, 15.96], [-6.54, 9.25, 18.14], [-8.72, -1.54, 18.14], [-8.72, 6.17, 20.32], [-6.54, 7.71, 20.32], [-6.54, -3.08, 22.5], [-8.72, -1.54, 22.5], [-8.71, 6.21, 24.62], [-6.53, 7.71, 24.69], [-6.58, 9.16, 26.94], [-8.71, -1.53, 26.93], [-8.62, 6.36, 28.77], [-6.58, 7.91, 29.34], [-4.37, 0.49, 7.81], [-2.18, 1.73, 7.0], [-2.18, 3.06, 9.32], [-4.36, 4.61, 9.46], [-4.36, 0.02, 11.62], [-2.18, 1.57, 11.58], [-2.18, 3.08, 13.78], [-4.36, 4.62, 13.78], [-4.36, 0.0, 15.96], [-2.18, 1.54, 15.96], [-2.18, 3.08, 18.14], [-4.36, 4.62, 18.14], [-4.36, 0.0, 20.32], [-2.18, 1.54, 20.32], [-2.18, 3.08, 22.5], [-4.36, 4.62, 22.5], [-4.36, 0.0, 24.69], [-2.19, 1.58, 24.71], [-2.11, 3.02, 27.0], [-4.32, 4.58, 26.89], [-4.3, -0.1, 28.95], [-2.18, 1.55, 29.24], [-4.37, 6.65, 7.81], [-2.18, 7.9, 7.0], [-2.18, 9.22, 9.32], [-4.36, -1.56, 9.46], [-4.36, 6.19, 11.62], [-2.18, 7.74, 11.58], [-2.18, 9.25, 13.78], [-4.36, -1.54, 13.78], [-4.36, 6.17, 15.96], [-2.18, 7.71, 15.96], [-2.18, 9.25, 18.14], [-4.36, -1.54, 18.14], [-4.36, 6.17, 20.32], [-2.18, 7.71, 20.32], [-2.18, 9.25, 22.5], [-4.36, -1.54, 22.5], [-4.36, 6.14, 24.69], [-2.17, 7.67, 24.64], [-2.21, 9.21, 26.79], [-4.39, -1.63, 26.8], [-4.41, 6.6, 28.59], [-2.19, 7.91, 29.08], [-0.01, 0.49, 7.81], [-10.9, -4.43, 7.0], [-10.9, -3.11, 9.32], [-13.08, -1.56, 9.46], [-0.0, 0.02, 11.62], [-10.9, -4.59, 11.58], [-10.9, -3.08, 13.78], [-13.08, -1.54, 13.78], [0.0, 0.0, 15.96], [-10.9, -4.62, 15.96], [-10.9, -3.08, 18.14], [0.0, 4.62, 18.14], [-13.08, -6.17, 20.32], [-10.9, -4.62, 20.32], [-10.9, -3.08, 22.5], [-13.08, -1.54, 22.5], [-0.03, 0.03, 24.64], [-10.91, -4.61, 24.66], [-10.9, -3.01, 26.79], [0.0, 4.68, 26.99], [-0.08, 0.31, 28.46], [-10.9, -4.57, 28.97], [-0.01, 6.65, 7.81], [-10.9, 1.73, 7.0], [-10.9, 3.06, 9.32], [-13.08, 4.61, 9.46], [-0.0, 6.19, 11.62], [-10.9, 1.57, 11.58], [-10.9, 3.08, 13.78], [-13.08, 4.62, 13.78], [0.0, 6.17, 15.96], [-10.9, 1.54, 15.96], [-10.9, 3.08, 18.14], [0.0, 10.79, 18.14], [-13.08, 0.0, 20.32], [-10.9, 1.54, 20.32], [-10.9, 3.08, 22.5], [-13.08, 4.62, 22.5], [-0.0, 6.12, 24.72], [-10.89, 1.49, 24.63], [-10.86, 3.03, 26.79], [-13.06, 4.53, 26.73], [-13.05, 0.28, 29.07], [-10.82, 1.8, 29.1], [-8.46, 6.6, 53.4], [-5.85, 1.76, 52.91], [-7.93, 0.0, 53.38], [-12.15, 5.09, 52.86], [-12.29, 1.35, 52.86], [-10.26, -3.0, 52.19], [-9.16, 3.32, 51.91], [-6.05, -1.53, 51.95], [-9.83, 0.09, 50.33], [-12.97, 4.63, 50.19], [-8.83, 6.19, 49.98], [-6.75, 1.95, 49.5], [-6.8, -2.01, 49.26], [-11.17, 3.02, 48.74], [-3.74, -0.06, 48.5], [-7.0, 4.57, 48.51], [-10.78, 6.05, 46.84], [-7.51, 1.43, 46.83], [-9.89, -0.1, 46.6], [-7.74, 8.0, 46.14], [-7.81, 4.06, 45.86], [-5.65, -0.16, 45.4], [-11.3, 2.92, 45.15], [-8.03, -1.7, 45.17], [-11.81, -0.22, 43.49], [-8.54, 7.49, 43.49], [-10.91, 5.96, 43.26], [-8.76, 1.74, 42.8], [-8.83, -2.21, 42.51], [-0.13, 8.98, 42.05], [-5.79, -0.27, 41.81], [-9.05, 4.37, 41.82], [-6.29, 8.93, 40.14], [-9.56, 1.22, 40.14], [-11.94, -0.31, 39.91], [-3.25, -1.45, 39.45], [-9.85, 3.86, 39.16], [-7.7, -0.37, 38.7], [-0.27, 8.88, 38.46], [-10.07, -1.9, 38.47], [-7.31, 2.66, 36.8], [-4.04, 10.37, 36.79], [-6.44, 8.87, 36.62], [-10.89, 1.29, 35.57], [-4.32, 0.66, 35.78], [-8.76, 5.57, 35.45], [-7.78, -0.54, 35.17], [-11.15, 4.08, 35.01], [-8.4, 8.23, 33.54], [-11.23, 0.88, 32.73], [-7.55, 2.73, 33.21], [-4.84, -1.21, 31.33], [-11.89, 3.63, 32.31], [-9.14, -0.92, 31.62], [-9.3, 4.23, 30.79], [-5.56, 1.55, 31.6], [-1.92, 9.69, 53.4], [-12.39, -1.32, 52.91], [-1.39, 3.09, 53.38], [-5.61, 8.17, 52.86], [-5.76, 4.43, 52.86], [-3.72, 0.08, 52.19], [-2.62, 6.4, 51.91], [-12.59, -4.62, 51.95], [-3.29, 3.17, 50.33], [-6.43, 7.71, 50.19], [-2.3, 9.27, 49.98], [-0.21, 5.04, 49.5], [-0.26, 1.08, 49.26], [-4.63, 6.11, 48.74], [-10.28, -3.15, 48.5], [-0.47, 7.65, 48.51], [-4.25, 9.13, 46.84], [-0.97, 4.51, 46.83], [-3.35, 2.98, 46.6], [-1.2, 11.09, 46.14], [-1.27, 7.14, 45.86], [-12.19, -3.25, 45.4], [-4.76, 6.0, 45.15], [-1.49, 1.39, 45.17], [-5.27, 2.87, 43.49], [-2.0, 10.57, 43.49], [-4.37, 9.04, 43.26], [-2.22, 4.82, 42.8], [-2.29, 0.88, 42.51], [-6.67, 5.9, 42.05], [-12.33, -3.35, 41.81], [-2.51, 7.45, 41.82], [-12.83, 5.85, 40.14], [-3.02, 4.31, 40.14], [-5.4, 2.77, 39.91], [-9.79, -4.53, 39.45], [-3.31, 6.94, 39.16], [-1.16, 2.71, 38.7], [-6.81, 5.79, 38.46], [-3.53, 1.18, 38.47], [-0.78, 5.74, 36.8], [-10.58, 7.29, 36.79], [-12.93, 5.71, 36.53], [-4.35, 4.65, 36.33], [-10.79, -2.41, 35.8], [-2.12, 8.79, 35.51], [-0.88, 2.54, 35.08], [-4.51, 7.27, 35.31], [-2.08, -0.07, 33.11], [-5.2, 4.31, 33.67], [-0.22, 5.36, 31.55], [-11.77, -4.89, 33.02], [-5.31, 6.94, 32.65], [-3.26, 3.01, 32.18], [-2.52, 8.77, 32.12], [-11.32, -2.86, 31.25]], "largest_force_eV_per_A": 0.074}, "notes_on_the_results": {"warnings": ["The joined cell has rearranged, moving an atom of Te in TlInTe₂ by 1.8 Å, and another search could end elsewhere.", "The crystals have begun to react or mix, and the values include that. These atoms have lost at least half of their shortest bonds to their own crystal, and are bonded to the other: 1 Tl of TlInTe₂ (from Te to Al)."]}, "run_times": ["structure search with the learned potential PET-MAD and D3 (244 atoms): 477 s on 16 vCPUs (AMD EPYC).", "r²SCAN+rVV10 potentials and edges of a bulk crystal in our DFT code, 2 runs (2 to 8 atoms): 8 s each on 16 vCPUs (AMD EPYC, Intel Xeon).", "HSE06 band edges of a bulk crystal in our DFT code, 2 runs (2 to 8 atoms): 12 to 15 s each on 16 vCPUs (AMD EPYC).", "r²SCAN+rVV10 relaxation of a slab in our DFT code, 3 runs (112 to 244 atoms): 168 to 1,302 s each on 16 vCPUs (Intel Xeon).", "r²SCAN+rVV10 single point of a slab in our DFT code, 3 runs (112 to 244 atoms): 109 to 507 s each on 16 vCPUs (Intel Xeon)."]}